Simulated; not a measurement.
{"material": "P-3m1 GeSb₄Te₇(0001) on R-3 MgTiO₃(0001)", "family": "junctions of semiconductors and insulators", "design": {"substrate": "MgTiO3", "film": "GeSb4Te7", "fit": 1}, "method": "Our DFT code. r²SCAN+rVV10 with PAW at 480 eV and a dipole correction, on two stoichiometric slabs that meet at one interface, in vacuum. A metal's slab is about 12 Å thick, and another's about 18 to 22 Å, or less in the densest crystals. The learned potential PET-MAD, with D3, thins the strained film, relaxes each slab's far face, and searches the placings of a few stored endings. It moves a magnetic metal, and some other magnets, only as a whole, and those thin as a usual metal does. For up to three pairs of endings, DFT then relaxes up to 6 Å on each side of the interface, with the rest of the film rigid, and the same atoms of each slab alone. The values are those of the pair with the highest work of separation less the cost of its two cuts, which is the potential's less what the bare slabs gain in DFT. Band edges are the unstrained bulk crystals' in HSE06, plus spin–orbit shifts from r²SCAN in VASP where an element is as heavy as Cu (in a magnet, only with Se, Br, Te or I). They are lined up by the atoms' potentials in each slab's middle, and followed to the interface along any field there. Where a metal's carriers enter r²SCAN's own bands, they are read just behind the relaxed atoms. The crystals were relaxed once beforehand in VASP's r²SCAN+rVV10, and PET-MAD ranked their faces.", "check_against_measurements": {"summary": "The valence offsets were compared with published measurements on 103 pairs, whatever face was measured, and the conduction offsets on 40, many of them derived from measured gaps. They were 0.91 and 0.93 eV off (root mean square). Half of the valence offsets were within 0.38 eV, but 19 missed by over 1 eV, and the worst by 3.9 eV. Sorted afterwards, those with a face that is said to be made neutral by a partly filled plane, or with a warning of a field, did no better than predicting no change, and those with a gap of over 6 eV were about 1.2 eV off. The work and the dipole are unchecked. About a fifth of the library was added after this comparison: most of its magnets, ordered alloys and semimetals, every crystal of over 24 atoms, and those with Pr, Nd or a noble gas.", "properties": {"valence offset": {"bar": "missed, with a mean error in a change of 0.92 eV, against a bar of 0.35 and 1.76 for predicting no change", "least_change_taken_as_resolved": "0.95 eV"}, "conduction offset": {"bar": "missed, with a mean error in a change of 0.70 eV, against a bar of 0.35 and 1.42 for predicting no change", "least_change_taken_as_resolved": "0.95 eV"}}}, "known_limit": "Our DFT code often warns that a k-mesh, which is shifted off Γ, lacks the crystal's symmetry. For 107 bulk crystals with that warning, the HSE06 gaps were within 0.1 eV of VASP's. Its effect on the slabs is untested.", "no_result": "The band edges of bulk GeSb₄Te₇ couldn't be calculated, so no DFT was run on the interface. The electrons did not reach self-consistency.", "run_times": ["r²SCAN+rVV10 potentials and edges of a bulk crystal in our DFT code, 2 runs (10 to 12 atoms): 5 to 17 s each on 16 vCPUs (AMD EPYC).", "HSE06 band edges of a bulk crystal in our DFT code, 2 runs (10 to 12 atoms): 7 to 36 s each on 16 vCPUs (AMD EPYC).", "a step, with no result: 393 s on 16 vCPUs (AMD EPYC).", "structure search with the learned potential PET-MAD and D3 (168 atoms): 389 s on 16 vCPUs (AMD EPYC)."]}